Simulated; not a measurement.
{"series": "Wet etching by HF₂⁻, with 3 further water molecules: SiF–CH₂SiH₃, with F or CH₂SiH₃ on the centre", "what_changes": "the number of CH₂SiH₃ groups on the centre", "about": "These values are gathered from the members' own records, and the series may have further members that aren't given here. A pair of members is compared in the methods that have both. The methods disagree on it if two put it in opposite orders, each by more than any stated margin, and it's otherwise too close to tell if one is within that margin. Signs are counted likewise. A percentage is null where the mean size is within the margin. Agreement between methods doesn't show that they're right.", "quantities": [{"quantity": "the free-energy barrier at 25 °C, in kJ/mol, as the largest rise from the separate reactants, their complex or an intermediate", "methods_and_checks": ["Each cluster is a free molecule, whose name gives the bond that breaks after a dash, or as atoms 1 and 2 of its SMILES, and one step's rate isn't a film's etch rate. The functionals' values are def2-TZVPD single points by PySCF 2.15.1, in SMD water unless another continuum is named, on B3LYP-D4's structures, which a learned potential proposed, and with B3LYP-D4's vibrations. Any CCSD(T) is Psi4 1.11's DLPNO, with MP2's correction to the basis limit and ωB97M-V's solvation. The separate reactants are the cluster alone, and the etchant with its waters, each at 1 mol/L but for water, which is pure. Every method's barrier is along the path whose top is the lowest found by ωB97M-V, though it may start from a minimum beside that path, and every method's highest free energy is on that same path, which needn't be the lowest by the other methods. These calculations missed their check against measurements. ωB97M-V's barriers are 13 kJ/mol (17%) off on average for molecules in water, and order 49 of 53 clearly different pairs rightly, but its differences are about as far off as the measured ones are large. Against films' etch rates it's 27 kJ/mol (30%) off for Si, Ge and their compounds, and 44 (54%) too low for metals' oxides. It orders only 24 of 35 clear pairs of films rightly, and wrongly makes nitride faster than silica in dilute HF, and Ge slower than Si in H₂O₂."], "members": [{"member": "SiF₃–CH₂SiH₃", "note": "Associative.", "ωB97M-V": 112.2, "PBE0-D3(BJ)": 116.8, "r²SCAN-D4": 95.0, "LC-ωPBE-D3(BJ)": 121.2, "CCSD(T)": 131.5, "ωB97M-V in C-PCM": 116.2}, {"member": "Si(CH₂SiH₃)F₂–CH₂SiH₃", "note": "Associative.", "ωB97M-V": 147.1, "PBE0-D3(BJ)": 151.7, "r²SCAN-D4": 132.6, "LC-ωPBE-D3(BJ)": 155.7, "ωB97M-V in C-PCM": 152.4}, {"member": "Si(CH₂SiH₃)₂F–CH₂SiH₃", "note": "Direct.", "ωB97M-V": 163.5, "PBE0-D3(BJ)": 171.0, "r²SCAN-D4": 152.2, "LC-ωPBE-D3(BJ)": 174.4, "ωB97M-V in C-PCM": 170.2}], "agreement": {"margin": 4.0, "all methods": {"on_each_member's_sign": {"agree": 3, "disagree": 0}, "on_each_pair's_order": {"agree": 3, "disagree": 0}}, "PBE0-D3(BJ) against ωB97M-V": {"on_each_member's_sign": {"agree": 3, "disagree": 0}, "on_each_pair's_order": {"agree": 3, "disagree": 0}, "mean_difference": 5.57, "mean_absolute_difference_as_percent_of_the_mean_size": 3.9, "mean_absolute_difference_in_changes_between_members_as_percent_of_their_mean_size": 5.7}, "r²SCAN-D4 against ωB97M-V": {"on_each_member's_sign": {"agree": 3, "disagree": 0}, "on_each_pair's_order": {"agree": 3, "disagree": 0}, "mean_difference": -14.3, "mean_absolute_difference_as_percent_of_the_mean_size": 10.2, "mean_absolute_difference_in_changes_between_members_as_percent_of_their_mean_size": 11.5}, "LC-ωPBE-D3(BJ) against ωB97M-V": {"on_each_member's_sign": {"agree": 3, "disagree": 0}, "on_each_pair's_order": {"agree": 3, "disagree": 0}, "mean_difference": 9.5, "mean_absolute_difference_as_percent_of_the_mean_size": 6.7, "mean_absolute_difference_in_changes_between_members_as_percent_of_their_mean_size": 4.5}, "ωB97M-V in C-PCM against ωB97M-V": {"on_each_member's_sign": {"agree": 3, "disagree": 0}, "on_each_pair's_order": {"agree": 3, "disagree": 0}, "mean_difference": 5.33, "mean_absolute_difference_as_percent_of_the_mean_size": 3.8, "mean_absolute_difference_in_changes_between_members_as_percent_of_their_mean_size": 5.3}}}, {"quantity": "the path's highest free energy above the separate reactants at 25 °C, in kJ/mol", "methods_and_checks": ["Each cluster is a free molecule, whose name gives the bond that breaks after a dash, or as atoms 1 and 2 of its SMILES, and one step's rate isn't a film's etch rate. The functionals' values are def2-TZVPD single points by PySCF 2.15.1, in SMD water unless another continuum is named, on B3LYP-D4's structures, which a learned potential proposed, and with B3LYP-D4's vibrations. Any CCSD(T) is Psi4 1.11's DLPNO, with MP2's correction to the basis limit and ωB97M-V's solvation. The separate reactants are the cluster alone, and the etchant with its waters, each at 1 mol/L but for water, which is pure. Every method's barrier is along the path whose top is the lowest found by ωB97M-V, though it may start from a minimum beside that path, and every method's highest free energy is on that same path, which needn't be the lowest by the other methods. These calculations missed their check against measurements. ωB97M-V's barriers are 13 kJ/mol (17%) off on average for molecules in water, and order 49 of 53 clearly different pairs rightly, but its differences are about as far off as the measured ones are large. Against films' etch rates it's 27 kJ/mol (30%) off for Si, Ge and their compounds, and 44 (54%) too low for metals' oxides. It orders only 24 of 35 clear pairs of films rightly, and wrongly makes nitride faster than silica in dilute HF, and Ge slower than Si in H₂O₂."], "members": [{"member": "SiF₃–CH₂SiH₃", "ωB97M-V": 112.2, "PBE0-D3(BJ)": 116.8, "r²SCAN-D4": 95.0, "LC-ωPBE-D3(BJ)": 121.2, "CCSD(T)": 131.5, "ωB97M-V in C-PCM": 116.2}, {"member": "Si(CH₂SiH₃)F₂–CH₂SiH₃", "ωB97M-V": 147.1, "PBE0-D3(BJ)": 151.7, "r²SCAN-D4": 132.6, "LC-ωPBE-D3(BJ)": 155.7, "ωB97M-V in C-PCM": 152.4}, {"member": "Si(CH₂SiH₃)₂F–CH₂SiH₃", "ωB97M-V": 163.5, "PBE0-D3(BJ)": 171.0, "r²SCAN-D4": 152.2, "LC-ωPBE-D3(BJ)": 174.4, "ωB97M-V in C-PCM": 170.2}], "agreement": {"margin": 4.0, "all methods": {"on_each_member's_sign": {"agree": 3, "disagree": 0}, "on_each_pair's_order": {"agree": 3, "disagree": 0}}, "PBE0-D3(BJ) against ωB97M-V": {"on_each_member's_sign": {"agree": 3, "disagree": 0}, "on_each_pair's_order": {"agree": 3, "disagree": 0}, "mean_difference": 5.57, "mean_absolute_difference_as_percent_of_the_mean_size": 3.9, "mean_absolute_difference_in_changes_between_members_as_percent_of_their_mean_size": 5.7}, "r²SCAN-D4 against ωB97M-V": {"on_each_member's_sign": {"agree": 3, "disagree": 0}, "on_each_pair's_order": {"agree": 3, "disagree": 0}, "mean_difference": -14.3, "mean_absolute_difference_as_percent_of_the_mean_size": 10.2, "mean_absolute_difference_in_changes_between_members_as_percent_of_their_mean_size": 11.5}, "LC-ωPBE-D3(BJ) against ωB97M-V": {"on_each_member's_sign": {"agree": 3, "disagree": 0}, "on_each_pair's_order": {"agree": 3, "disagree": 0}, "mean_difference": 9.5, "mean_absolute_difference_as_percent_of_the_mean_size": 6.7, "mean_absolute_difference_in_changes_between_members_as_percent_of_their_mean_size": 4.5}, "ωB97M-V in C-PCM against ωB97M-V": {"on_each_member's_sign": {"agree": 3, "disagree": 0}, "on_each_pair's_order": {"agree": 3, "disagree": 0}, "mean_difference": 5.33, "mean_absolute_difference_as_percent_of_the_mean_size": 3.8, "mean_absolute_difference_in_changes_between_members_as_percent_of_their_mean_size": 5.3}}}]}